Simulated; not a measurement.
{"film": "amorphous In–Ge oxide (In:Ge = 5:1)", "defect": "one H in an oxygen vacancy", "series": "Single H atoms in oxygen vacancies in amorphous In–Ge oxide (In:Ge = 5:1), from site to site", "method": "Plane-wave PAW DFT in our DFT code, at the one k-point (¼, ¼, ¼) and at the film's own fixed lattice. r²SCAN found the structures, with the middle of a smooth cutoff at 330 eV in the searches and then at 540 eV. HSE06, DD-PBE0 and HISS are single points at those structures, at 510 eV. DD-PBE0 has 1/ε∞ = 0.26 of exact exchange, by the film's calculated ε∞, and HISS is a double range-separated hybrid. An even number of electrons was relaxed without spin, and then tested for a lower magnetic state in r²SCAN, but in the hybrids only at saddles with a narrow gap. \"HSE06, relaxed\" is no single point, but has each structure converged again in HSE06. At each charge DFT relaxed starting structures about the site, and for a full shell that stayed there a learned potential proposed more. The lowest form at the site was taken, which needn't be the lowest in the cell. Where hops were searched, it then settled, step by step, into any lower minimum that it reaches with its electrons kept, either over less than 0.2 eV or, if that minimum is no hop away, by a way no higher than its lowest hop. Values are for the settled form unless they say otherwise. Only forms with the H on metal were searched, and a hydroxyl beside trapped electrons may lie lower, as one did by 1.1 eV in r²SCAN in a cell of amorphous SnO₂. Further electrons count as the defect's if a metal within 4.2 Å of the H has a good share of them, so their trap may be a new bond beside it. Some starts at −1 moved metals, an O or the H by 1 to 3 Å to make room for one, and how fast such a form arises is unknown. The learned potential followed up only the first round of those starts, and only where that gave a new or lower form. A hop moves an O or H by over 1.5 Å to another site, or changes what an H is bonded to. It keeps any trapped electrons at every minimum and saddle on its way, and in r²SCAN has a barrier back of at least 0.15 eV. Its barrier is r²SCAN's highest saddle over the start, with no zero-point energy or correction for images. Where it has several, those within 0.1 eV of that one were tested too, and some lower ones, as where its prefactor is large. Its rate adds the waiting time over any of them that lengthens the wait by a quarter or more in some method. An untested one may still be the slowest. A rate is along that one way, and counts no time in any minimum but the start. A hop's end may fall further. A single hop may be undone, so these aren't the activation energies of diffusion. Climbing-image nudged elastic bands (NEBs) ran towards the likeliest neighbouring minima. A saddle was sought at each hump, and any that converged was relaxed down both sides, until saddles, or NEBs with no hump, joined the two ends, or a few rounds had run. The lowest hops found are given, with each sort of end in turn. Rates are from harmonic transition-state theory with quantum modes and no thermal expansion, times Skodje and Truhlar's tunnelling factor for a parabolic barrier. A prefactor is one saddle's rate divided by exp(−barrier/kT), so it includes the zero-point energy, which the barrier leaves out. Every method's rate has r²SCAN's prefactor, in which any other mode within 15 cm⁻¹ of zero counts as 15. The modes are the whole cell's, at the lower cutoff. Structures and charges are r²SCAN's. A metal counts as bonded to O and to H within 2.65 and 2.45 Å for In and 2.35 and 2.1 Å for Ge. A bond to O is broken or made if it passes that by 0.15 Å on both sides. Coordinates are in Å from the O, the vacant site, the H or the middle of two H.", "film's_making": "The film is modelled by 6 cubic and periodic cells of 155 atoms, with no surface and no hydrogen of their own. They're fully oxidised (In at +3, Ge at +4), so no cation dopes them, and they have no carriers. A learned potential cooled each from a melt, at 30 K/ps from 1,900 to 700 K, at no pressure. Its cations began mixed at random, and cells so small can't show whether they would separate. 1 more of this film's cells was dropped for beginning to crystallise. r²SCAN relaxed the cells to zero pressure, though a cube keeps a shear stress, mostly of 1 to 2 GPa, and aged them: it put a vacancy (neutral, and +2) or a proton at each O, or a hydride beside each metal atom, relaxed, undid that and relaxed again, and kept forms that were over 0.04 eV lower with no O–O or metal–metal bond. A wider search can still find lower ones. A sputtered or ALD film isn't made so, and its structure may differ.", "known_errors": "A random sample of defects was repeated, across some tens of amorphous oxides of In or Sn with various other cations. At the same structures, 55 r²SCAN barriers differed in VASP by 0.04 eV (root mean square; 5% of their mean). Against the RPA at the same structures, 227 barriers differed by 14% of their mean in r²SCAN, 8% in HSE06, 7% in DD-PBE0 and 18% in HISS (root mean squares). On average r²SCAN's were 7% lower, and HISS's 7% higher. The following tests are of the same methods in amorphous In–Ga–Zn oxides, and not in this film. At 34 sites r²SCAN's search was repeated with twice the effort and another seed. Of their 50 lowest barriers, 37 stayed within 0.05 eV. The rest moved by a median of 24%, and three several-fold, mostly as the defect began in another form. At the full cutoff and with opposite finite differences, 12 hops' r²SCAN prefactors moved by 0.08 of a decade (root mean square; 20%), but the harmonic approximation itself wasn't tested. Converged again in cells eight times as large, in r²SCAN at the lower cutoff, 61 barriers moved by 0.10 eV (root mean square; 12% of their mean), and most where the defect rearranges the film widely. Nine more had saddles whose filled level lay over r²SCAN's conduction edge or within 0.3 eV of it, and at least four of those ionised. Even with their electrons kept at the defect, the nine fell by 25% on average (17% in HSE06 at those structures), and two by over 75%.", "lab_check": "Nothing that this method gives for defects in this film has been checked against measurements. Against six measured amorphous oxides with Sn or Mg, HSE06's gaps were on average 31% too narrow, and HISS's and DD-PBE0's 12 and 15% off (root mean squares). What follows is of the same method in oxides of In, Ga and Zn alone. We found no measured barrier or rate that is known to be this defect's, so these values are unchecked. Models of films' anneals and transistors' drift that were built on like calculations have missed their tests against measurements.", "cell": {"atoms": "In50 Ge10 O95", "side_Å": 12.72, "film's_density_g/cm³": 6.45}, "site": "cell 2, site 104 (In4), an O that was chosen at random, apart from its cell's others", "charges": [{"charge": "+1", "start": {"vacant_O_site_in_the_perfect_film": {"its_metals_(and_how_many_O_each_has)": "In at 2.09 Å (5 O), In at 2.13 Å (6 O), In at 2.21 Å (6 O), In at 2.49 Å (5 O)", "Bader_charge_e": -1.3, "electron's_potential_energy_over_the_mean_at_O_eV": 0.33}, "hydrogen_is": "H on metal", "hydrogen": [{"nearest_O_Å": 2.806, "its_metals": "In at 1.95 Å (4 O), In at 2.09 Å (5 O)", "Bader_charge_e": -0.48}]}, "search": "36 relaxations at neighbouring places, 18 NEBs and 19 saddles", "ionising": "It can give electrons to the conduction band, as it becomes a hydroxyl. In r²SCAN the lowest such way found has its top 1.21 eV over the start. That is only an upper bound, and has no rate, since the band lies well over its true edge at this k-point.", "hops": [{"hop": "H moves among the metals", "saddles_on_the_way": 2, "H_moves_Å": [1.66], "film's_change": {"furthest_move": "O by 2.31 Å", "move_over_0.5_Å": "4 O, 2 In and 1 Ge", "bonds_broken": "6 In–O", "bonds_made": "3 In–O"}, "saddle": {"its_unstable_mode_moves_most": "O", "hydrogen": [{"nearest_O_Å": 2.696, "its_metals": "In at 1.84 Å (5 O)", "Bader_charge_e": -0.46}], "moving_O's_metals": "Ge at 1.74 Å (4 O), In at 2.12 Å (5 O)", "atoms_within_3.5_Å_of_the_moving_O_xyz": "O 0.00 0.00 0.00; Ge 0.40 1.69 0.06; In -2.02 -0.52 -0.41; O 0.74 2.01 -1.65; In 1.73 0.14 -2.17; O -1.37 -2.51 0.19; O 2.90 -0.32 -0.12; O -0.84 2.71 0.75; O 1.90 2.17 0.84; O -2.84 0.09 1.40; O -1.98 -0.44 -2.48; In -0.20 -2.59 2.00", "imaginary_wavenumber_cm⁻¹": 78}, "end": {"hydrogen_is": "H on metal", "hydrogen": [{"nearest_O_Å": 2.791, "its_metals": "In at 1.88 Å (5 O), In at 2.03 Å (5 O)", "Bader_charge_e": -0.46}]}, "end_over_the_start_eV": {"r²SCAN": 0.92, "HSE06": 0.92, "DD-PBE0": 0.91, "HISS": 0.89, "HSE06, relaxed": 0.9}, "barrier_eV": {"r²SCAN": 1.1, "HSE06": 1.06, "DD-PBE0": 1.05, "HISS": 1.01, "HSE06, relaxed": 1.06}, "barrier's_range_across_methods": {"eV": 0.09, "percent_of_their_mean": 8}, "zero-point_change_eV": 0.01, "rates": {"100 °C": {"prefactor_THz": 3.6, "log10_of_the_rate_per_second": {"r²SCAN": -2.3, "HSE06": -1.8, "DD-PBE0": -1.7, "HISS": -1.0, "HSE06, relaxed": -1.7}, "range_in_decades": 1.2, "H's_rate_over_D's": 1.0}, "250 °C": {"prefactor_THz": 4.2, "log10_of_the_rate_per_second": {"r²SCAN": 2.1, "HSE06": 2.4, "DD-PBE0": 2.5, "HISS": 2.9, "HSE06, relaxed": 2.4}, "range_in_decades": 0.9, "H's_rate_over_D's": 1.0}, "400 °C": {"prefactor_THz": 4.5, "log10_of_the_rate_per_second": {"r²SCAN": 4.4, "HSE06": 4.7, "DD-PBE0": 4.8, "HISS": 5.1, "HSE06, relaxed": 4.7}, "range_in_decades": 0.7, "H's_rate_over_D's": 1.0}}}, {"hop": "from H on metal to a hydroxyl", "saddles_on_the_way": 1, "H_moves_Å": [2.45], "film's_change": {"furthest_move": "In by 0.64 Å", "move_over_0.5_Å": "1 In", "bonds_broken": "3 In–O", "bonds_made": "1 In–O"}, "saddle": {"its_unstable_mode_moves_most": "H", "hydrogen": [{"nearest_O_Å": 1.442, "next_O_Å": 2.68, "between_those_O_Å": 2.78, "nearest_O's_metals": "In at 2.20 Å (6 O), In at 2.28 Å (5 O), In at 2.29 Å (5 O)", "its_metals": "In at 2.12 Å (4 O), In at 2.27 Å (5 O)", "Bader_charge_e": -0.02}], "atoms_within_3.5_Å_of_the_moving_H_xyz": "H 0.00 0.00 0.00; O 0.78 0.76 -0.95; In -0.74 -1.21 1.57; In -1.16 0.06 -1.95; O -0.45 2.51 0.83; In 2.74 -0.09 -0.42; Ge 0.55 1.77 2.11; O 2.03 0.92 1.75; O -0.70 0.74 2.75; O -0.79 -1.98 -2.29; O 2.46 -1.75 0.86; O -0.41 -3.27 0.93; In 1.69 2.84 -1.04", "imaginary_wavenumber_cm⁻¹": 1361}, "end": {"hydrogen_is": "a hydroxyl", "hydrogen": [{"nearest_O_Å": 0.98, "next_O_Å": 1.76, "between_those_O_Å": 2.68, "nearest_O's_metals": "In at 2.21 Å (5 O), In at 2.32 Å (6 O), In at 2.55 Å (5 O)", "Bader_charge_e": 0.59}], "trapped_electrons": {"of_the_highest_filled_level": "In with 4 O has 23% (and gains 0.64 e), In with 5 O has 11% (and gains 0.36 e)", "closest_of_those_metals": "In–In at 3.71 Å, against 4.15 in the perfect film"}}, "end_over_the_start_eV": {"r²SCAN": 0.32, "HSE06": 0.22, "DD-PBE0": 0.26, "HISS": 0.44, "HSE06, relaxed": 0.18}, "barrier_eV": {"r²SCAN": 1.47, "HSE06": 1.52, "DD-PBE0": 1.55, "HISS": 1.8, "HSE06, relaxed": 1.51}, "barrier's_range_across_methods": {"eV": 0.33, "percent_of_their_mean": 21}, "zero-point_change_eV": -0.07, "rates": {"100 °C": {"prefactor_THz": 760.0, "log10_of_the_rate_per_second": {"r²SCAN": -5.0, "HSE06": -5.6, "DD-PBE0": -6.1, "HISS": -9.5, "HSE06, relaxed": -5.5}, "range_in_decades": 4.4, "H's_rate_over_D's": 4.1}, "250 °C": {"prefactor_THz": 220.0, "log10_of_the_rate_per_second": {"r²SCAN": 0.1, "HSE06": -0.3, "DD-PBE0": -0.6, "HISS": -3.0, "HSE06, relaxed": -0.2}, "range_in_decades": 3.2, "H's_rate_over_D's": 2.1}, "400 °C": {"prefactor_THz": 150.0, "log10_of_the_rate_per_second": {"r²SCAN": 3.1, "HSE06": 2.8, "DD-PBE0": 2.6, "HISS": 0.7, "HSE06, relaxed": 2.9}, "range_in_decades": 2.5, "H's_rate_over_D's": 1.7}}}, {"hop": "from H on metal to a hydroxyl", "saddles_on_the_way": 1, "H_moves_Å": [3.09], "film's_change": {"furthest_move": "O by 0.30 Å"}, "saddle": {"its_unstable_mode_moves_most": "H", "hydrogen": [{"nearest_O_Å": 1.554, "its_metals": "In at 1.89 Å (4 O)", "Bader_charge_e": -0.02}], "atoms_within_3.5_Å_of_the_moving_H_xyz": "H 0.00 0.00 0.00; O 1.49 -0.43 0.13; In -1.56 -0.08 1.07; O -1.22 -2.15 0.32; In 1.92 1.24 -1.18; O 1.24 2.23 0.88; O -0.31 -0.39 2.81; In 1.79 -0.34 2.33; O 0.26 2.28 -2.16; O -1.40 1.95 2.11; O -1.46 -0.63 -2.86; Ge -0.21 3.01 1.40; In -1.81 -2.32 -1.65; In 2.61 -2.20 -0.60; In -1.81 1.41 -2.60", "imaginary_wavenumber_cm⁻¹": 1174}, "end": {"hydrogen_is": "a hydroxyl", "hydrogen": [{"nearest_O_Å": 0.987, "next_O_Å": 1.83, "between_those_O_Å": 2.8, "nearest_O's_metals": "In at 2.23 Å (6 O), In at 2.28 Å (5 O), In at 2.35 Å (6 O)", "Bader_charge_e": 0.61}], "trapped_electrons": {"of_the_highest_filled_level": "In with 4 O has 23% (and gains 0.66 e), In with 5 O has 11% (and gains 0.31 e)", "closest_of_those_metals": "In–In at 3.69 Å, against 4.15 in the perfect film"}}, "end_over_the_start_eV": {"r²SCAN": -0.08, "HSE06": -0.1, "DD-PBE0": -0.06, "HISS": 0.19, "HSE06, relaxed": -0.11}, "barrier_eV": {"r²SCAN": 1.56, "HSE06": 1.66, "DD-PBE0": 1.69, "HISS": 1.92, "HSE06, relaxed": 1.65}, "barrier's_range_across_methods": {"eV": 0.35, "percent_of_their_mean": 21}, "zero-point_change_eV": -0.05, "rates": {"100 °C": {"prefactor_THz": 110.0, "log10_of_the_rate_per_second": {"r²SCAN": -7.1, "HSE06": -8.3, "DD-PBE0": -8.7, "HISS": -11.9, "HSE06, relaxed": -8.3}, "range_in_decades": 4.8, "H's_rate_over_D's": 2.6}, "250 °C": {"prefactor_THz": 53.0, "log10_of_the_rate_per_second": {"r²SCAN": -1.3, "HSE06": -2.2, "DD-PBE0": -2.5, "HISS": -4.8, "HSE06, relaxed": -2.2}, "range_in_decades": 3.4, "H's_rate_over_D's": 1.8}, "400 °C": {"prefactor_THz": 41.0, "log10_of_the_rate_per_second": {"r²SCAN": 1.9, "HSE06": 1.2, "DD-PBE0": 1.0, "HISS": -0.7, "HSE06, relaxed": 1.2}, "range_in_decades": 2.7, "H's_rate_over_D's": 1.6}}}]}], "note_on_the_runs": "A run of rough relaxations has up to four, with the time of all and the steps of the longest.", "run_times": ["rough r²SCAN relaxations of a search, in our DFT code, 9 runs (155 atoms): 384 to 1,928 s each on 4 vCPUs (AMD EPYC, Intel Xeon).", "rough r²SCAN bands, with their saddles and descents, in our DFT code, 18 runs (155 atoms): 613 to 3,624 s each on 4 vCPUs (AMD EPYC, Intel Xeon).", "r²SCAN saddle search and single point, in our DFT code, 4 runs (155 atoms): 229 to 560 s each on 8 vCPUs (AMD EPYC, Intel Xeon).", "single points in HSE06, DD-PBE0, HISS, with the search for lower states, in our DFT code, 6 runs (155 atoms): 38 to 54 s each on one H100.", "HSE06 saddle search and single point, in our DFT code, 3 runs (155 atoms): 29 to 40 s each on one H100.", "r²SCAN relaxation and single point, in our DFT code, 3 runs (155 atoms): 543 to 690 s each on 8 vCPUs (Intel Xeon).", "HSE06 relaxation and single point, in our DFT code, 3 runs (155 atoms): 24 to 25 s each on one H100.", "the whole cell's rough r²SCAN force constants, by finite differences, in our DFT code, 4 runs (155 atoms): 161 to 202 s each on one H100."]}